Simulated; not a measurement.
{"series": "Thermal ALD from Ni(Me-amd)2 and AlI3 and then H2", "what_changes": "the film or its face", "about": "These values are gathered from the members' own records, and the series may have further members that aren't given here. A pair of members is compared in the methods that have both. The methods disagree on it if two put it in opposite orders, each by more than any stated margin, and it's otherwise too close to tell if one is within that margin. Signs are counted likewise. A percentage is null where the mean size is within the margin. Agreement between methods doesn't show that they're right.", "quantities": [{"quantity": "the lowest temperature at which the precursor by itself goes on depositing its metal, or a carbide, nitride, oxide or phosphide of it, in K", "methods_and_checks": ["Our own mean-field simulations of thermal ALD on one face of the film, every 25 °C from 50 to 650 °C, with rate constants from plane-wave DFT: rev-vdW-DF2's structures and vibrations, and each functional's single points. Doses are 10 Pa of the precursor for 2 s and 100 Pa of each co-reactant for 10 s. optB88-vdW is close kin to rev-vdW-DF2, and RPBE has no dispersion, which can give a molecule a false barrier to landing. The model has only the film's own surface and buries free carbon only where a quantity says so, so it can miss the decomposition that ends a real window. It assumes that by-products never return, so that an uphill cycle can run, that a dose of Si or B limits itself, and that just one layer of a compound film can react in a cycle, and mixes freely. It also assumes that H and a co-reactant's own species don't crowd the precursor's, though in DFT's layers they do. Many windows rest on that, so a note gives rev-vdW-DF2's value with shared crowding where it differs. Each cycle has its own list of steps, whose choice can change a carbon-bearing precursor's growth hundreds of times, and decide whether there is any. A full layer can jam, since a step's products need their whole size in it, which can give a false lack of growth. Growth can be very sensitive to those sizes: making one residue 7% smaller cut one cycle's a hundredfold, and giving fragments that differ only in H their own sizes, in place of one, moved some onsets by over 200 K, in several functionals alike. Growth counts as the film's where it's near its composition, the precursor doesn't go on depositing with its residues, and no one foreign solid stays favoured, with over one atom a nm² of its foreign elements on the face, through all the doses (in unlimited growth, the precursor's) of the last cycle, or of most of the last ones where they swing. One usually is after some dose, so a real film may be impure. Growth doesn't count as self-limited where a longer dose of the precursor, or of a co-reactant with Al or Zn, was found to raise the deposit steeply, to several layers. All four functionals put every checked deposition from a halide, a carbonyl or RuO4 too far uphill, by about half of its enthalpy's mean size, so a lack of growth, or etching, may be false even where they agree. This model missed our pass mark against published processes (70% of each outcome right, and temperatures within 50 K, better than guessing their median and 75% in order). So did an earlier version, whose cases guided its changes. It ran at its own doses, on flat faces, and is fitted to no case, but wasn't built blind to any. Growth counted, self-limited or not, at any temperature that the paper tried, unless one foreign solid stayed favoured. The figures are rev-vdW-DF2's. Its new cases are too few for a pass. Of 6 processes that grew the metal, it grew it in 3, but all of those are just old cases with one more dose. In 6 that grew an oxide or a nitride, it grew no metal, but nothing else either. For 7 precursors, its temperatures of decomposition were a mean 219 K from the published ones (42% of the absolute temperature; +162 K with its sign), or 120 K (23%; +40 K) if their carbon can become graphite, against 85 K for guessing their median. Many of the published ones are only upper bounds, and one is disputed. On the old cases, which are no test of the changes, it grew the metal in 19 of the 24 that did (RPBE in 4, and rev-vdW-DF2 in 2 if every adsorbate crowds every other), and wrongly in 3 of the 11 that didn't. It was off by 78 K (16%; +58 K) in 18 lowest reported temperatures of growth, against 47 K for guessing, and by 267 K (50%; +255 K) in 8 of decomposition, or 126 K (24%; +37 K) with graphite, against 86 K. Temperatures outside 50 to 650 °C count as those ends, and without graphite 9 of the 15 precursors didn't decompose below 650 °C. Most of the processes that grew the metal burn the ligands of Ru, Rh or Ir, and none confirms the model's growth from a chloride, or of a silicide or an aluminide. The model also missed our pass mark on published processes for Co, Cu, Ni, Pt, W and four nitrides, with no silicide or aluminide among them. They were listed beforehand, but the model was then changed after runs on closely related cycles, and a few weren't calculated. In rev-vdW-DF2 it grew the metal in 13 of 15 that did (7 if every adsorbate crowds every other, and 4 in RPBE), though two of those were only a Cu precursor's own decomposition. The count stayed at 13 until more of nitrogen's steps were added, which made it 14, but that came after these results had been seen, so the gain is no test. It grew the metal in just 2 of 12 more that had been set aside as poorer tests. It grew a conducting nitride in 2 of 10 that did, and only from 450 °C. Of 28 that gave an oxide, another nitride or nothing, it wrongly grew the conductor in 11 (4 with that crowding), and nothing in 14. With O₂ or O₃ as the only co-reactant, all 12 processes of Co, Cu, Ni and W really gave oxides, but it gave the metal in 7. It was off by a mean 122 K (23% of the absolute temperature; +89 K with its sign) in 11 lowest reported temperatures of growth, most of all on the nitrides, against 79 K for guessing their median. In 11 temperatures of decomposition, many only bounds and none on Cu or Ni, it was off by 264 K (51%; +264 K), or 135 K (26%; +84 K) with graphite, against 66 K. Those figures count as 650 °C the 2 that didn't grow below that, and the 7 that didn't decompose (1 with graphite)."], "members": [{"member": "NiAl(100)", "note": "Perhaps lower in rev-vdW-DF2. With shared crowding, 448 K. Any metal from the precursor by itself grows at this compound face's rates, though it would soon cover the face, so such growth may be false. As the precursor lands, a ligand already lets go of much of its hold on the metal, so its binding includes that, and its first barriers aren't those of the whole molecule. Whether a search finds such a form is partly chance, and can make similar precursors' binding differ by over 2 eV. The precursor's carbon has no sink in the model's main runs, so any that stays shuts the face, and limits the growth by assumption. A lack of deposition by the precursor alone, or a window's upper end, is therefore no sign that it's stable. In the other limit, if its carbon can also become graphite with no barrier, which may be too easy, the precursor alone first goes on depositing at 50 °C in rev-vdW-DF2. Only bare C atoms and chains become graphite, so any other fragments can jam the face, and delay that by over 100 K.", "r²SCAN+rVV10": 373.0, "optB88-vdW": 348.0, "RPBE": 348.0}, {"member": "NiAl(110)", "note": "With shared crowding, 398 K. Any metal from the precursor by itself grows at this compound face's rates, though it would soon cover the face, so such growth may be false. As the precursor lands, a ligand already lets go of much of its hold on the metal, so its binding includes that, and its first barriers aren't those of the whole molecule. Whether a search finds such a form is partly chance, and can make similar precursors' binding differ by over 2 eV. The precursor's carbon has no sink in the model's main runs, so any that stays shuts the face, and limits the growth by assumption. A lack of deposition by the precursor alone, or a window's upper end, is therefore no sign that it's stable. In the other limit, if its carbon can also become graphite with no barrier, which may be too easy, the precursor alone first goes on depositing at 75 °C in rev-vdW-DF2. Only bare C atoms and chains become graphite, so any other fragments can jam the face, and delay that by over 100 K.", "rev-vdW-DF2": 348.0, "r²SCAN+rVV10": 598.0, "optB88-vdW": 398.0, "RPBE": 473.0}, {"member": "Ni₂Al₃(10-11)", "note": "No temperature can be given in r²SCAN+rVV10 and optB88-vdW. With shared crowding, none. Any metal from the precursor by itself grows at this compound face's rates, though it would soon cover the face, so such growth may be false. As the precursor lands, a ligand already lets go of much of its hold on the metal, so its binding includes that, and its first barriers aren't those of the whole molecule. Whether a search finds such a form is partly chance, and can make similar precursors' binding differ by over 2 eV. The precursor's carbon has no sink in the model's main runs, so any that stays shuts the face, and limits the growth by assumption. A lack of deposition by the precursor alone, or a window's upper end, is therefore no sign that it's stable. In the other limit, if its carbon can also become graphite with no barrier, which may be too easy, the precursor alone first goes on depositing at 100 °C in rev-vdW-DF2. Only bare C atoms and chains become graphite, so any other fragments can jam the face, and delay that by over 100 K. Near or below the simulated amounts of C* and N*, DFT's layers rebuild the face or react, so their saturation is unsure, and a real face may go on reacting.", "rev-vdW-DF2": 373.0, "RPBE": 373.0}]}, {"quantity": "the lowest temperature at which one dose of the precursor by itself leaves a C atom a nm² in broken ligands, in K", "methods_and_checks": ["Our own mean-field simulations of thermal ALD on one face of the film, every 25 °C from 50 to 650 °C, with rate constants from plane-wave DFT: rev-vdW-DF2's structures and vibrations, and each functional's single points. Doses are 10 Pa of the precursor for 2 s and 100 Pa of each co-reactant for 10 s. optB88-vdW is close kin to rev-vdW-DF2, and RPBE has no dispersion, which can give a molecule a false barrier to landing. The model has only the film's own surface and buries free carbon only where a quantity says so, so it can miss the decomposition that ends a real window. It assumes that by-products never return, so that an uphill cycle can run, that a dose of Si or B limits itself, and that just one layer of a compound film can react in a cycle, and mixes freely. It also assumes that H and a co-reactant's own species don't crowd the precursor's, though in DFT's layers they do. Many windows rest on that, so a note gives rev-vdW-DF2's value with shared crowding where it differs. Each cycle has its own list of steps, whose choice can change a carbon-bearing precursor's growth hundreds of times, and decide whether there is any. A full layer can jam, since a step's products need their whole size in it, which can give a false lack of growth. Growth can be very sensitive to those sizes: making one residue 7% smaller cut one cycle's a hundredfold, and giving fragments that differ only in H their own sizes, in place of one, moved some onsets by over 200 K, in several functionals alike. Growth counts as the film's where it's near its composition, the precursor doesn't go on depositing with its residues, and no one foreign solid stays favoured, with over one atom a nm² of its foreign elements on the face, through all the doses (in unlimited growth, the precursor's) of the last cycle, or of most of the last ones where they swing. One usually is after some dose, so a real film may be impure. Growth doesn't count as self-limited where a longer dose of the precursor, or of a co-reactant with Al or Zn, was found to raise the deposit steeply, to several layers. All four functionals put every checked deposition from a halide, a carbonyl or RuO4 too far uphill, by about half of its enthalpy's mean size, so a lack of growth, or etching, may be false even where they agree. This model missed our pass mark against published processes (70% of each outcome right, and temperatures within 50 K, better than guessing their median and 75% in order). So did an earlier version, whose cases guided its changes. It ran at its own doses, on flat faces, and is fitted to no case, but wasn't built blind to any. Growth counted, self-limited or not, at any temperature that the paper tried, unless one foreign solid stayed favoured. The figures are rev-vdW-DF2's. Its new cases are too few for a pass. Of 6 processes that grew the metal, it grew it in 3, but all of those are just old cases with one more dose. In 6 that grew an oxide or a nitride, it grew no metal, but nothing else either. For 7 precursors, its temperatures of decomposition were a mean 219 K from the published ones (42% of the absolute temperature; +162 K with its sign), or 120 K (23%; +40 K) if their carbon can become graphite, against 85 K for guessing their median. Many of the published ones are only upper bounds, and one is disputed. On the old cases, which are no test of the changes, it grew the metal in 19 of the 24 that did (RPBE in 4, and rev-vdW-DF2 in 2 if every adsorbate crowds every other), and wrongly in 3 of the 11 that didn't. It was off by 78 K (16%; +58 K) in 18 lowest reported temperatures of growth, against 47 K for guessing, and by 267 K (50%; +255 K) in 8 of decomposition, or 126 K (24%; +37 K) with graphite, against 86 K. Temperatures outside 50 to 650 °C count as those ends, and without graphite 9 of the 15 precursors didn't decompose below 650 °C. Most of the processes that grew the metal burn the ligands of Ru, Rh or Ir, and none confirms the model's growth from a chloride, or of a silicide or an aluminide. The model also missed our pass mark on published processes for Co, Cu, Ni, Pt, W and four nitrides, with no silicide or aluminide among them. They were listed beforehand, but the model was then changed after runs on closely related cycles, and a few weren't calculated. In rev-vdW-DF2 it grew the metal in 13 of 15 that did (7 if every adsorbate crowds every other, and 4 in RPBE), though two of those were only a Cu precursor's own decomposition. The count stayed at 13 until more of nitrogen's steps were added, which made it 14, but that came after these results had been seen, so the gain is no test. It grew the metal in just 2 of 12 more that had been set aside as poorer tests. It grew a conducting nitride in 2 of 10 that did, and only from 450 °C. Of 28 that gave an oxide, another nitride or nothing, it wrongly grew the conductor in 11 (4 with that crowding), and nothing in 14. With O₂ or O₃ as the only co-reactant, all 12 processes of Co, Cu, Ni and W really gave oxides, but it gave the metal in 7. It was off by a mean 122 K (23% of the absolute temperature; +89 K with its sign) in 11 lowest reported temperatures of growth, most of all on the nitrides, against 79 K for guessing their median. In 11 temperatures of decomposition, many only bounds and none on Cu or Ni, it was off by 264 K (51%; +264 K), or 135 K (26%; +84 K) with graphite, against 66 K. Those figures count as 650 °C the 2 that didn't grow below that, and the 7 that didn't decompose (1 with graphite)."], "members": [{"member": "NiAl(100)", "note": "Perhaps lower in rev-vdW-DF2, r²SCAN+rVV10, optB88-vdW and RPBE. Any metal from the precursor by itself grows at this compound face's rates, though it would soon cover the face, so such growth may be false. As the precursor lands, a ligand already lets go of much of its hold on the metal, so its binding includes that, and its first barriers aren't those of the whole molecule. Whether a search finds such a form is partly chance, and can make similar precursors' binding differ by over 2 eV. The precursor's carbon has no sink in the model's main runs, so any that stays shuts the face, and limits the growth by assumption. A lack of deposition by the precursor alone, or a window's upper end, is therefore no sign that it's stable. In the other limit, if its carbon can also become graphite with no barrier, which may be too easy, the precursor alone first goes on depositing at 50 °C in rev-vdW-DF2. Only bare C atoms and chains become graphite, so any other fragments can jam the face, and delay that by over 100 K."}, {"member": "NiAl(110)", "note": "None up to 923 K in RPBE. Perhaps lower in r²SCAN+rVV10. With shared crowding, 398 K. Any metal from the precursor by itself grows at this compound face's rates, though it would soon cover the face, so such growth may be false. As the precursor lands, a ligand already lets go of much of its hold on the metal, so its binding includes that, and its first barriers aren't those of the whole molecule. Whether a search finds such a form is partly chance, and can make similar precursors' binding differ by over 2 eV. The precursor's carbon has no sink in the model's main runs, so any that stays shuts the face, and limits the growth by assumption. A lack of deposition by the precursor alone, or a window's upper end, is therefore no sign that it's stable. In the other limit, if its carbon can also become graphite with no barrier, which may be too easy, the precursor alone first goes on depositing at 75 °C in rev-vdW-DF2. Only bare C atoms and chains become graphite, so any other fragments can jam the face, and delay that by over 100 K.", "rev-vdW-DF2": 348.0, "optB88-vdW": 398.0}, {"member": "Ni₂Al₃(10-11)", "note": "Perhaps lower in rev-vdW-DF2, r²SCAN+rVV10, optB88-vdW and RPBE. Any metal from the precursor by itself grows at this compound face's rates, though it would soon cover the face, so such growth may be false. As the precursor lands, a ligand already lets go of much of its hold on the metal, so its binding includes that, and its first barriers aren't those of the whole molecule. Whether a search finds such a form is partly chance, and can make similar precursors' binding differ by over 2 eV. The precursor's carbon has no sink in the model's main runs, so any that stays shuts the face, and limits the growth by assumption. A lack of deposition by the precursor alone, or a window's upper end, is therefore no sign that it's stable. In the other limit, if its carbon can also become graphite with no barrier, which may be too easy, the precursor alone first goes on depositing at 100 °C in rev-vdW-DF2. Only bare C atoms and chains become graphite, so any other fragments can jam the face, and delay that by over 100 K. Near or below the simulated amounts of C* and N*, DFT's layers rebuild the face or react, so their saturation is unsure, and a real face may go on reacting."}]}, {"quantity": "the lowest temperature at which the precursor by itself goes on depositing if its carbon can also become graphite with no barrier, in K", "methods_and_checks": ["Our own mean-field simulations of thermal ALD on one face of the film, every 25 °C from 50 to 650 °C, with rate constants from plane-wave DFT: rev-vdW-DF2's structures and vibrations, and each functional's single points. Doses are 10 Pa of the precursor for 2 s and 100 Pa of each co-reactant for 10 s. optB88-vdW is close kin to rev-vdW-DF2, and RPBE has no dispersion, which can give a molecule a false barrier to landing. The model has only the film's own surface and buries free carbon only where a quantity says so, so it can miss the decomposition that ends a real window. It assumes that by-products never return, so that an uphill cycle can run, that a dose of Si or B limits itself, and that just one layer of a compound film can react in a cycle, and mixes freely. It also assumes that H and a co-reactant's own species don't crowd the precursor's, though in DFT's layers they do. Many windows rest on that, so a note gives rev-vdW-DF2's value with shared crowding where it differs. Each cycle has its own list of steps, whose choice can change a carbon-bearing precursor's growth hundreds of times, and decide whether there is any. A full layer can jam, since a step's products need their whole size in it, which can give a false lack of growth. Growth can be very sensitive to those sizes: making one residue 7% smaller cut one cycle's a hundredfold, and giving fragments that differ only in H their own sizes, in place of one, moved some onsets by over 200 K, in several functionals alike. Growth counts as the film's where it's near its composition, the precursor doesn't go on depositing with its residues, and no one foreign solid stays favoured, with over one atom a nm² of its foreign elements on the face, through all the doses (in unlimited growth, the precursor's) of the last cycle, or of most of the last ones where they swing. One usually is after some dose, so a real film may be impure. Growth doesn't count as self-limited where a longer dose of the precursor, or of a co-reactant with Al or Zn, was found to raise the deposit steeply, to several layers. All four functionals put every checked deposition from a halide, a carbonyl or RuO4 too far uphill, by about half of its enthalpy's mean size, so a lack of growth, or etching, may be false even where they agree. This model missed our pass mark against published processes (70% of each outcome right, and temperatures within 50 K, better than guessing their median and 75% in order). So did an earlier version, whose cases guided its changes. It ran at its own doses, on flat faces, and is fitted to no case, but wasn't built blind to any. Growth counted, self-limited or not, at any temperature that the paper tried, unless one foreign solid stayed favoured. The figures are rev-vdW-DF2's. Its new cases are too few for a pass. Of 6 processes that grew the metal, it grew it in 3, but all of those are just old cases with one more dose. In 6 that grew an oxide or a nitride, it grew no metal, but nothing else either. For 7 precursors, its temperatures of decomposition were a mean 219 K from the published ones (42% of the absolute temperature; +162 K with its sign), or 120 K (23%; +40 K) if their carbon can become graphite, against 85 K for guessing their median. Many of the published ones are only upper bounds, and one is disputed. On the old cases, which are no test of the changes, it grew the metal in 19 of the 24 that did (RPBE in 4, and rev-vdW-DF2 in 2 if every adsorbate crowds every other), and wrongly in 3 of the 11 that didn't. It was off by 78 K (16%; +58 K) in 18 lowest reported temperatures of growth, against 47 K for guessing, and by 267 K (50%; +255 K) in 8 of decomposition, or 126 K (24%; +37 K) with graphite, against 86 K. Temperatures outside 50 to 650 °C count as those ends, and without graphite 9 of the 15 precursors didn't decompose below 650 °C. Most of the processes that grew the metal burn the ligands of Ru, Rh or Ir, and none confirms the model's growth from a chloride, or of a silicide or an aluminide. The model also missed our pass mark on published processes for Co, Cu, Ni, Pt, W and four nitrides, with no silicide or aluminide among them. They were listed beforehand, but the model was then changed after runs on closely related cycles, and a few weren't calculated. In rev-vdW-DF2 it grew the metal in 13 of 15 that did (7 if every adsorbate crowds every other, and 4 in RPBE), though two of those were only a Cu precursor's own decomposition. The count stayed at 13 until more of nitrogen's steps were added, which made it 14, but that came after these results had been seen, so the gain is no test. It grew the metal in just 2 of 12 more that had been set aside as poorer tests. It grew a conducting nitride in 2 of 10 that did, and only from 450 °C. Of 28 that gave an oxide, another nitride or nothing, it wrongly grew the conductor in 11 (4 with that crowding), and nothing in 14. With O₂ or O₃ as the only co-reactant, all 12 processes of Co, Cu, Ni and W really gave oxides, but it gave the metal in 7. It was off by a mean 122 K (23% of the absolute temperature; +89 K with its sign) in 11 lowest reported temperatures of growth, most of all on the nitrides, against 79 K for guessing their median. In 11 temperatures of decomposition, many only bounds and none on Cu or Ni, it was off by 264 K (51%; +264 K), or 135 K (26%; +84 K) with graphite, against 66 K. Those figures count as 650 °C the 2 that didn't grow below that, and the 7 that didn't decompose (1 with graphite)."], "members": [{"member": "NiAl(100)", "note": "Perhaps lower in rev-vdW-DF2. With shared crowding, 448 K. Any metal from the precursor by itself grows at this compound face's rates, though it would soon cover the face, so such growth may be false. As the precursor lands, a ligand already lets go of much of its hold on the metal, so its binding includes that, and its first barriers aren't those of the whole molecule. Whether a search finds such a form is partly chance, and can make similar precursors' binding differ by over 2 eV. The precursor's carbon has no sink in the model's main runs, so any that stays shuts the face, and limits the growth by assumption. A lack of deposition by the precursor alone, or a window's upper end, is therefore no sign that it's stable. In the other limit, if its carbon can also become graphite with no barrier, which may be too easy, the precursor alone first goes on depositing at 50 °C in rev-vdW-DF2. Only bare C atoms and chains become graphite, so any other fragments can jam the face, and delay that by over 100 K.", "r²SCAN+rVV10": 373.0, "optB88-vdW": 348.0, "RPBE": 348.0}, {"member": "NiAl(110)", "note": "With shared crowding, 398 K. Any metal from the precursor by itself grows at this compound face's rates, though it would soon cover the face, so such growth may be false. As the precursor lands, a ligand already lets go of much of its hold on the metal, so its binding includes that, and its first barriers aren't those of the whole molecule. Whether a search finds such a form is partly chance, and can make similar precursors' binding differ by over 2 eV. The precursor's carbon has no sink in the model's main runs, so any that stays shuts the face, and limits the growth by assumption. A lack of deposition by the precursor alone, or a window's upper end, is therefore no sign that it's stable. In the other limit, if its carbon can also become graphite with no barrier, which may be too easy, the precursor alone first goes on depositing at 75 °C in rev-vdW-DF2. Only bare C atoms and chains become graphite, so any other fragments can jam the face, and delay that by over 100 K.", "rev-vdW-DF2": 348.0, "r²SCAN+rVV10": 598.0, "optB88-vdW": 398.0, "RPBE": 473.0}, {"member": "Ni₂Al₃(10-11)", "note": "No temperature can be given in r²SCAN+rVV10 and optB88-vdW. With shared crowding, none. Any metal from the precursor by itself grows at this compound face's rates, though it would soon cover the face, so such growth may be false. As the precursor lands, a ligand already lets go of much of its hold on the metal, so its binding includes that, and its first barriers aren't those of the whole molecule. Whether a search finds such a form is partly chance, and can make similar precursors' binding differ by over 2 eV. The precursor's carbon has no sink in the model's main runs, so any that stays shuts the face, and limits the growth by assumption. A lack of deposition by the precursor alone, or a window's upper end, is therefore no sign that it's stable. In the other limit, if its carbon can also become graphite with no barrier, which may be too easy, the precursor alone first goes on depositing at 100 °C in rev-vdW-DF2. Only bare C atoms and chains become graphite, so any other fragments can jam the face, and delay that by over 100 K. Near or below the simulated amounts of C* and N*, DFT's layers rebuild the face or react, so their saturation is unsure, and a real face may go on reacting.", "rev-vdW-DF2": 373.0, "RPBE": 373.0}]}, {"quantity": "the width of the film's window of self-limited growth up to 400 °C, in K (25 for each temperature in it)", "methods_and_checks": ["Our own mean-field simulations of thermal ALD on one face of the film, every 25 °C from 50 to 650 °C, with rate constants from plane-wave DFT: rev-vdW-DF2's structures and vibrations, and each functional's single points. Doses are 10 Pa of the precursor for 2 s and 100 Pa of each co-reactant for 10 s. optB88-vdW is close kin to rev-vdW-DF2, and RPBE has no dispersion, which can give a molecule a false barrier to landing. The model has only the film's own surface and buries free carbon only where a quantity says so, so it can miss the decomposition that ends a real window. It assumes that by-products never return, so that an uphill cycle can run, that a dose of Si or B limits itself, and that just one layer of a compound film can react in a cycle, and mixes freely. It also assumes that H and a co-reactant's own species don't crowd the precursor's, though in DFT's layers they do. Many windows rest on that, so a note gives rev-vdW-DF2's value with shared crowding where it differs. Each cycle has its own list of steps, whose choice can change a carbon-bearing precursor's growth hundreds of times, and decide whether there is any. A full layer can jam, since a step's products need their whole size in it, which can give a false lack of growth. Growth can be very sensitive to those sizes: making one residue 7% smaller cut one cycle's a hundredfold, and giving fragments that differ only in H their own sizes, in place of one, moved some onsets by over 200 K, in several functionals alike. Growth counts as the film's where it's near its composition, the precursor doesn't go on depositing with its residues, and no one foreign solid stays favoured, with over one atom a nm² of its foreign elements on the face, through all the doses (in unlimited growth, the precursor's) of the last cycle, or of most of the last ones where they swing. One usually is after some dose, so a real film may be impure. Growth doesn't count as self-limited where a longer dose of the precursor, or of a co-reactant with Al or Zn, was found to raise the deposit steeply, to several layers. All four functionals put every checked deposition from a halide, a carbonyl or RuO4 too far uphill, by about half of its enthalpy's mean size, so a lack of growth, or etching, may be false even where they agree. This model missed our pass mark against published processes (70% of each outcome right, and temperatures within 50 K, better than guessing their median and 75% in order). So did an earlier version, whose cases guided its changes. It ran at its own doses, on flat faces, and is fitted to no case, but wasn't built blind to any. Growth counted, self-limited or not, at any temperature that the paper tried, unless one foreign solid stayed favoured. The figures are rev-vdW-DF2's. Its new cases are too few for a pass. Of 6 processes that grew the metal, it grew it in 3, but all of those are just old cases with one more dose. In 6 that grew an oxide or a nitride, it grew no metal, but nothing else either. For 7 precursors, its temperatures of decomposition were a mean 219 K from the published ones (42% of the absolute temperature; +162 K with its sign), or 120 K (23%; +40 K) if their carbon can become graphite, against 85 K for guessing their median. Many of the published ones are only upper bounds, and one is disputed. On the old cases, which are no test of the changes, it grew the metal in 19 of the 24 that did (RPBE in 4, and rev-vdW-DF2 in 2 if every adsorbate crowds every other), and wrongly in 3 of the 11 that didn't. It was off by 78 K (16%; +58 K) in 18 lowest reported temperatures of growth, against 47 K for guessing, and by 267 K (50%; +255 K) in 8 of decomposition, or 126 K (24%; +37 K) with graphite, against 86 K. Temperatures outside 50 to 650 °C count as those ends, and without graphite 9 of the 15 precursors didn't decompose below 650 °C. Most of the processes that grew the metal burn the ligands of Ru, Rh or Ir, and none confirms the model's growth from a chloride, or of a silicide or an aluminide. The model also missed our pass mark on published processes for Co, Cu, Ni, Pt, W and four nitrides, with no silicide or aluminide among them. They were listed beforehand, but the model was then changed after runs on closely related cycles, and a few weren't calculated. In rev-vdW-DF2 it grew the metal in 13 of 15 that did (7 if every adsorbate crowds every other, and 4 in RPBE), though two of those were only a Cu precursor's own decomposition. The count stayed at 13 until more of nitrogen's steps were added, which made it 14, but that came after these results had been seen, so the gain is no test. It grew the metal in just 2 of 12 more that had been set aside as poorer tests. It grew a conducting nitride in 2 of 10 that did, and only from 450 °C. Of 28 that gave an oxide, another nitride or nothing, it wrongly grew the conductor in 11 (4 with that crowding), and nothing in 14. With O₂ or O₃ as the only co-reactant, all 12 processes of Co, Cu, Ni and W really gave oxides, but it gave the metal in 7. It was off by a mean 122 K (23% of the absolute temperature; +89 K with its sign) in 11 lowest reported temperatures of growth, most of all on the nitrides, against 79 K for guessing their median. In 11 temperatures of decomposition, many only bounds and none on Cu or Ni, it was off by 264 K (51%; +264 K), or 135 K (26%; +84 K) with graphite, against 66 K. Those figures count as 650 °C the 2 that didn't grow below that, and the 7 that didn't decompose (1 with graphite)."], "members": [{"member": "NiAl(100)", "note": "Any metal from the precursor by itself grows at this compound face's rates, though it would soon cover the face, so such growth may be false. As the precursor lands, a ligand already lets go of much of its hold on the metal, so its binding includes that, and its first barriers aren't those of the whole molecule. Whether a search finds such a form is partly chance, and can make similar precursors' binding differ by over 2 eV. The precursor's carbon has no sink in the model's main runs, so any that stays shuts the face, and limits the growth by assumption. A lack of deposition by the precursor alone, or a window's upper end, is therefore no sign that it's stable. In the other limit, if its carbon can also become graphite with no barrier, which may be too easy, the precursor alone first goes on depositing at 50 °C in rev-vdW-DF2. Only bare C atoms and chains become graphite, so any other fragments can jam the face, and delay that by over 100 K. Growth counts as self-limited at 425 to 475 °C in rev-vdW-DF2; 250 to 500 °C in r²SCAN+rVV10; 400 to 475 °C in optB88-vdW, though it's unlimited at a lower temperature. Only thresholds tell the two apart, so it may still rise in step with the dose.", "rev-vdW-DF2": 0.0, "r²SCAN+rVV10": 0.0, "optB88-vdW": 0.0, "RPBE": 0.0}, {"member": "NiAl(110)", "note": "Any metal from the precursor by itself grows at this compound face's rates, though it would soon cover the face, so such growth may be false. As the precursor lands, a ligand already lets go of much of its hold on the metal, so its binding includes that, and its first barriers aren't those of the whole molecule. Whether a search finds such a form is partly chance, and can make similar precursors' binding differ by over 2 eV. The precursor's carbon has no sink in the model's main runs, so any that stays shuts the face, and limits the growth by assumption. A lack of deposition by the precursor alone, or a window's upper end, is therefore no sign that it's stable. In the other limit, if its carbon can also become graphite with no barrier, which may be too easy, the precursor alone first goes on depositing at 75 °C in rev-vdW-DF2. Only bare C atoms and chains become graphite, so any other fragments can jam the face, and delay that by over 100 K.", "rev-vdW-DF2": 0.0, "r²SCAN+rVV10": 0.0, "optB88-vdW": 0.0, "RPBE": 0.0}, {"member": "Ni₂Al₃(10-11)", "note": "Any metal from the precursor by itself grows at this compound face's rates, though it would soon cover the face, so such growth may be false. As the precursor lands, a ligand already lets go of much of its hold on the metal, so its binding includes that, and its first barriers aren't those of the whole molecule. Whether a search finds such a form is partly chance, and can make similar precursors' binding differ by over 2 eV. The precursor's carbon has no sink in the model's main runs, so any that stays shuts the face, and limits the growth by assumption. A lack of deposition by the precursor alone, or a window's upper end, is therefore no sign that it's stable. In the other limit, if its carbon can also become graphite with no barrier, which may be too easy, the precursor alone first goes on depositing at 100 °C in rev-vdW-DF2. Only bare C atoms and chains become graphite, so any other fragments can jam the face, and delay that by over 100 K. Growth counts as self-limited at 225 to 300, 400 and 575 to 650 °C in rev-vdW-DF2, though it's unlimited at a lower temperature. Only thresholds tell the two apart, so it may still rise in step with the dose. At 100 °C in RPBE, where no growth is given, Ni starts to deposit within 200 more cycles, though perhaps not as the pure film. A functional was run so long at one temperature at most, so growth may start late at others too. Near or below the simulated amounts of C* and N*, DFT's layers rebuild the face or react, so their saturation is unsure, and a real face may go on reacting.", "rev-vdW-DF2": 0.0, "r²SCAN+rVV10": 0.0, "optB88-vdW": 0.0, "RPBE": 0.0}], "agreement": {"margin": 25.0, "all methods but RPBE": {"on_each_member's_sign": {"agree": 0, "disagree": 0, "too_close_to_tell": 3}, "on_each_pair's_order": {"agree": 0, "disagree": 0, "too_close_to_tell": 3}}, "all methods": {"on_each_member's_sign": {"agree": 0, "disagree": 0, "too_close_to_tell": 3}, "on_each_pair's_order": {"agree": 0, "disagree": 0, "too_close_to_tell": 3}}, "r²SCAN+rVV10 against rev-vdW-DF2": {"on_each_member's_sign": {"agree": 0, "disagree": 0, "too_close_to_tell": 3}, "on_each_pair's_order": {"agree": 0, "disagree": 0, "too_close_to_tell": 3}, "mean_difference": 0.0, "mean_absolute_difference_as_percent_of_the_mean_size": null, "mean_absolute_difference_in_changes_between_members_as_percent_of_their_mean_size": null}, "optB88-vdW against rev-vdW-DF2": {"on_each_member's_sign": {"agree": 0, "disagree": 0, "too_close_to_tell": 3}, "on_each_pair's_order": {"agree": 0, "disagree": 0, "too_close_to_tell": 3}, "mean_difference": 0.0, "mean_absolute_difference_as_percent_of_the_mean_size": null, "mean_absolute_difference_in_changes_between_members_as_percent_of_their_mean_size": null}, "RPBE against rev-vdW-DF2": {"on_each_member's_sign": {"agree": 0, "disagree": 0, "too_close_to_tell": 3}, "on_each_pair's_order": {"agree": 0, "disagree": 0, "too_close_to_tell": 3}, "mean_difference": 0.0, "mean_absolute_difference_as_percent_of_the_mean_size": null, "mean_absolute_difference_in_changes_between_members_as_percent_of_their_mean_size": null}}}]}